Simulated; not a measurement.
{"material": "P-4m2 CdZnTe₂(100) [zincblende (110)] on P6₃/mmc BaAgSb(10-10)", "family": "junctions of semiconductors and insulators", "design": {"substrate": "BaAgSb", "film": "CdZnTe2", "fit": 1}, "method": "One abrupt interface between two stoichiometric slabs in vacuum, at 0 K, with the film strained to the substrate. Indices are on the axes of each space group's standard setting. Each crystal was relaxed beforehand in r²SCAN+rVV10 in VASP. The learned potential PET-MAD ranked its faces and endings, and with D3 chose the arrangement, and but for magnetic metals and some other magnets set the film's thinning and inner displacements and each slab's far face, which DFT holds as they are. r²SCAN+rVV10 in our DFT code (PAW, 480 eV, dipole correction) relaxed up to 6 Å on each side of the interface, and the same atoms of each slab alone, for up to three pairs of endings. The values are those of the pair with the highest work of separation less the cost of its two cuts, which is the potential's less what the bare slabs gain in DFT. Band edges are those of the unstrained bulk crystals in HSE06, plus any spin–orbit shift from r²SCAN in VASP, lined up by the atoms' potentials in each slab's middle, and followed to the interface along any field there.", "check_against_measurements": {"summary": "The valence offsets were compared with published measurements on 103 pairs, whatever face was measured, and the conduction offsets on 40, many of them derived from measured gaps. They were 0.91 and 0.93 eV off (root mean square). Half of the valence offsets were within 0.38 eV, but 19 missed by over 1 eV, and the worst by 3.9 eV. Sorted afterwards, those with a face that is said to be made neutral by a partly filled plane, or with a warning of a field, did no better than predicting no change, and those with a gap of over 6 eV were about 1.2 eV off. The work and the dipole are unchecked. About a fifth of the library was added after this comparison: most of its magnets, ordered alloys and semimetals, every crystal of over 24 atoms, and those with Pr, Nd or a noble gas.", "properties": {"valence offset": {"bar": "missed, with a mean error in a change of 0.92 eV, against a bar of 0.35 and 1.76 for predicting no change", "least_change_taken_as_resolved": "0.95 eV"}, "conduction offset": {"bar": "missed, with a mean error in a change of 0.70 eV, against a bar of 0.35 and 1.42 for predicting no change", "least_change_taken_as_resolved": "0.95 eV"}}}, "warnings": ["Under this face, CdZnTe₂'s ordered cell has planes with unlike shares of Cd and Zn, where a random alloy's are alike. So its bare levels and the values belong to this ordering and ending, and needn't be the alloy's.", "CdZnTe₂ is a small ordered cell, which stands for a crystal whose mixed atoms are usually disordered. Its gap and band edges may differ from a random one's by a few tenths of an eV.", "Nothing tests how far the two crystals would react in time, or whether this interface could be grown. Other faces, endings or oxygen contents can give very different values."], "substrate": {"formula": "BaAgSb", "space_group": "P6_3/mmc", "lattice_lengths_A": [4.844, 4.844, 9.208], "face": "(10-10)", "cells_in_the_ending": 1, "outer_planes_before_relaxing": "Ag, Sb at 1.4 Å, Ba₂ at 2.8 Å", "on_the_relaxed_bare_face": "each element's outermost atom lies at a depth of 0.0 Å for Ag, 1.0 Å for Sb and 2.5 Å for Ba", "hse06_gap_eV": 0.35, "r2scan_rvv10_gap_without_spin_orbit_coupling_eV": 0.26, "spin_orbit_coupling_included": true, "bare_ionisation_energy_eV": 3.43, "bare_electron_affinity_eV": 3.07}, "film": {"formula": "CdZnTe2", "space_group": "P-4m2", "lattice_lengths_A": [4.431, 4.431, 6.381], "face": "(100)", "cells_in_the_ending": 1, "outer_planes_before_relaxing": "CdTe, ZnTe at 2.2 Å", "on_the_relaxed_bare_face": "each element's outermost atom lies at a depth of 0.0 Å for Te, 0.8 Å for Cd and 2.4 Å for Zn", "note": "The lattice lengths are the unstrained crystal's, and the bare levels the strained film's.", "hse06_gap_eV": 1.53, "r2scan_rvv10_gap_without_spin_orbit_coupling_eV": 1.36, "spin_orbit_coupling_included": true, "bare_ionisation_energy_eV": 5.29, "bare_electron_affinity_eV": 3.76}, "fit": "5 cells of CdZnTe₂(100) on 3 of BaAgSb(10-10), with [02-1] along [1-21-3], in 133.8 Å² and 208 atoms; the film is strained by −0.6% and −4.7% in the plane and +2.3% along its normal", "values": {"valence_offset_eV": -1.25, "conduction_offset_eV": -0.07, "work_of_separation_J_per_m2": 0.45, "shortest_distance_across_A": 2.67, "interface_dipole_eV": 0.61, "alignment": "between types I and II, as the two conduction edges are nearly level"}, "standard_errors": {}, "definitions": {"valence_offset_eV": "The film's valence edge less the substrate's.", "conduction_offset_eV": "The film's conduction edge less the substrate's.", "work_of_separation_J_per_m2": "The energy to part the interface into two relaxed slabs, with the film still strained.", "shortest_distance_across_A": "The shortest distance between an atom of the substrate and one of the film.", "interface_dipole_eV": "How far joining raises the film's levels against the substrate's, from where a common vacuum level puts them."}, "search": ["the learned potential PET-MAD, with D3's dispersion, relaxed 32 placings of 2 pairs of endings, and has a work of separation of 0.47 J/m² for this one", "BaAgSb ends, before relaxing and in one cell of its face, in Ag, Sb at 1.4 Å, Ba₂ at 2.8 Å", "CdZnTe₂ ends, before relaxing and in one cell of its face, in CdTe, ZnTe at 2.2 Å", "CdZnTe₂'s indices are on its ordered cell's axes, and its (100) is the (110) face of its parent zincblende"], "other_endings": ["in the same DFT with CdZnTe₂ ending in ZnTe, CdTe at 2.2 Å, which ranks 0.08 J/m² behind: valence offset −1.47 eV, conduction offset −0.30 eV, dipole +0.48 eV and work of separation 0.37 J/m², with a bare ionisation energy of 5.38 eV for CdZnTe₂ and Zn–Ag nearest across (its joined cell's furthest atom, of Zn, moved 1.05 Å; less sure, for charge in r²SCAN's own bands)"], "bonding": "shortest distance across 2.67 Å (Te–Ag, the film's atom first); contacts within 1.17 times their covalent radii and 0.7 Å of both atoms' shortest: Te–Ag 2.2 per nm² at 2.67–3.10 Å, Cd–Ag 3.0 per nm² at 2.73–3.01 Å, Cd–Sb 1.5 per nm² at 2.95–2.99 Å, Te–Ba 0.7 per nm² at 3.90 Å", "structure": {"cell_A": [[4.844, 9.208, 0.0], [-9.688, 9.208, 0.0], [0.0, 0.0, 61.44]], "symbols": "Ag Sb Ba Ba Ag Sb Ag Sb Ba Ba Ag Sb Ag Sb Ba Ba Ag Sb Ag Sb Ba Ba Ag Sb Ag Sb Ba Ba Ag Sb Ag Sb Ba Ba Sb Ag Ag Sb Ba Ba Ag Sb Ag Sb Ba Ba Ag Sb Ag Sb Ba Ba Ag Sb Ag Sb Ba Ba Ag Sb Ag Sb Ba Ba Ag Sb Ag Sb Ba Ba Sb Ag Ag Sb Ba Ba Ag Sb Ag Sb Ba Ba Ag Sb Ag Sb Ba Ba Ag Sb Ag Sb Ba Ba Ag Sb Ag Sb Ba Ba Ag Sb Ag Sb Ba Ba Sb Ag Zn Te Cd Te Zn Te Cd Te Zn Te Cd Te Zn Te Cd Te Zn Te Cd Te Zn Te Cd Te Zn Te Cd Te Zn Te Cd Te Zn Te Cd Te Zn Te Cd Te Zn Te Cd Te Zn Te Cd Te Zn Te Cd Te Zn Te Cd Te Zn Te Cd Te Zn Te Cd Te Zn Te Cd Te Zn Te Cd Te Zn Te Cd Te Zn Te Cd Te Zn Te Cd Te Zn Te Cd Te Zn Te Cd Te Zn Te Cd Te Zn Te Cd Te", "substrate_atoms": 108, "positions_from_the_learned_potential_A": [[-2.42, 16.11, 6.59], [-4.84, 16.11, 7.65], [-2.42, 9.2, 9.14], [-2.42, 13.82, 9.14], [-4.84, 6.91, 10.46], [0.0, 11.51, 10.39], [-2.42, 11.51, 11.88], [-7.27, 6.91, 11.86], [-4.84, 9.21, 13.26], [-4.84, 13.81, 13.26], [-2.42, 16.11, 14.66], [-2.42, 11.51, 14.66], [-4.84, 11.51, 16.06], [-4.84, 16.11, 16.06], [-2.42, 9.21, 17.46], [-2.42, 13.81, 17.46], [-4.84, 6.91, 18.85], [-0.0, 11.51, 18.85], [-2.42, 11.51, 20.25], [-7.27, 6.91, 20.25], [-4.84, 9.21, 21.65], [-4.84, 13.81, 21.65], [-2.42, 16.11, 23.05], [-2.42, 11.51, 23.05], [-4.84, 11.51, 24.45], [-4.84, 16.11, 24.45], [-2.42, 9.21, 25.85], [-2.42, 13.81, 25.85], [-4.83, 6.95, 27.23], [0.03, 11.52, 27.24], [-2.45, 11.53, 28.5], [-7.22, 6.95, 28.68], [-4.85, 9.22, 30.16], [-4.85, 13.96, 29.93], [-2.44, 11.69, 31.2], [-4.89, 11.77, 32.37], [2.42, 6.9, 6.59], [0.0, 6.9, 7.65], [-7.26, 9.2, 9.14], [2.42, 4.61, 9.14], [-4.84, 16.12, 10.46], [-4.84, 11.51, 10.39], [-7.26, 11.51, 11.88], [2.42, 6.91, 11.86], [-9.69, 9.21, 13.26], [0.0, 4.6, 13.26], [2.42, 6.91, 14.66], [-7.27, 11.51, 14.66], [0.0, 2.3, 16.06], [0.0, 6.91, 16.06], [-7.27, 9.21, 17.46], [-7.27, 13.81, 17.46], [-4.84, 16.11, 18.85], [-4.84, 11.51, 18.85], [-7.27, 11.51, 20.25], [2.42, 6.91, 20.25], [-9.69, 9.21, 21.65], [0.0, 4.6, 21.65], [2.42, 6.91, 23.05], [-7.27, 11.51, 23.05], [0.0, 2.3, 24.45], [0.0, 6.91, 24.45], [-7.27, 9.21, 25.85], [-7.27, 13.81, 25.85], [-4.83, 16.18, 27.24], [-4.87, 11.5, 27.23], [-7.29, 11.46, 28.58], [2.41, 6.95, 28.68], [-9.56, 9.1, 30.21], [-0.08, 4.72, 30.16], [-7.36, 11.86, 31.31], [-0.03, 2.41, 32.73], [-2.42, 6.9, 6.59], [-4.84, 6.9, 7.65], [2.43, 9.2, 9.14], [-2.42, 4.61, 9.14], [0.0, 6.91, 10.46], [0.0, 2.3, 10.39], [-2.42, 2.3, 11.88], [-2.42, 6.91, 11.86], [0.0, 9.21, 13.26], [-4.84, 4.6, 13.26], [-2.42, 6.91, 14.66], [2.42, 11.51, 14.66], [0.0, 11.51, 16.06], [-4.84, 6.91, 16.06], [2.42, 9.21, 17.46], [-2.42, 4.6, 17.46], [-0.0, 6.91, 18.85], [-0.0, 2.3, 18.85], [-2.42, 2.3, 20.25], [-2.42, 6.91, 20.25], [0.0, 9.21, 21.65], [-4.84, 4.6, 21.65], [-2.42, 6.91, 23.05], [2.42, 11.51, 23.05], [0.0, 11.51, 24.45], [-4.84, 6.91, 24.45], [2.42, 9.21, 25.85], [-2.42, 4.6, 25.85], [-0.01, 6.88, 27.24], [-0.0, 2.34, 27.25], [2.48, 11.32, 28.64], [-2.45, 6.93, 28.71], [-0.05, 9.16, 29.95], [0.03, 13.78, 29.94], [2.46, 11.09, 31.41], [0.02, 11.44, 32.38], [-2.84, 16.08, 54.0], [-5.25, 6.76, 54.85], [-4.53, 5.52, 52.44], [-8.59, 8.5, 52.22], [-3.05, 16.43, 50.04], [-5.3, 6.81, 50.04], [-4.48, 5.41, 47.77], [-8.55, 8.43, 47.77], [-3.05, 16.43, 45.5], [-5.3, 6.81, 45.5], [-4.48, 5.41, 43.24], [-8.55, 8.43, 43.23], [-3.05, 16.43, 40.97], [-5.3, 6.81, 40.97], [-4.4, 5.38, 38.79], [-8.52, 8.43, 38.62], [-3.23, 16.53, 36.21], [-5.44, 6.86, 36.64], [-4.05, 5.27, 34.97], [-8.59, 8.24, 33.78], [-0.9, 3.19, 54.0], [1.53, 3.07, 54.85], [-7.44, 11.04, 52.44], [-1.81, 4.82, 52.22], [-1.11, 3.54, 50.04], [1.48, 3.12, 50.04], [-7.38, 10.93, 47.77], [-1.77, 4.74, 47.77], [-1.11, 3.54, 45.5], [1.48, 3.12, 45.5], [-7.38, 10.93, 43.24], [-1.77, 4.74, 43.23], [-1.11, 3.54, 40.97], [1.48, 3.12, 40.97], [-7.46, 11.01, 38.62], [-1.72, 4.67, 38.62], [-1.04, 3.48, 36.31], [1.56, 3.1, 36.2], [-7.24, 10.66, 34.04], [-1.57, 4.77, 33.98], [-3.81, 8.72, 54.0], [-1.38, 8.6, 54.85], [-0.66, 7.36, 52.44], [-4.72, 10.35, 52.22], [-4.02, 9.07, 50.04], [-1.43, 8.65, 50.04], [-0.6, 7.25, 47.77], [-4.68, 10.27, 47.77], [-4.02, 9.07, 45.5], [-1.43, 8.65, 45.5], [-0.6, 7.25, 43.24], [-4.68, 10.27, 43.23], [-4.02, 9.07, 40.97], [-1.43, 8.65, 40.97], [-0.5, 7.15, 38.84], [-4.72, 10.41, 38.82], [-4.03, 9.04, 36.75], [-1.41, 8.66, 36.65], [-0.22, 7.02, 34.86], [-4.57, 9.7, 34.29], [-6.72, 14.24, 54.0], [-4.28, 14.12, 54.85], [-3.56, 12.88, 52.44], [2.07, 6.66, 52.22], [2.76, 5.38, 50.04], [-4.34, 14.17, 50.04], [-3.51, 12.78, 47.77], [2.1, 6.58, 47.77], [2.76, 5.38, 45.5], [-4.34, 14.17, 45.5], [-3.51, 12.78, 43.24], [2.1, 6.58, 43.23], [2.76, 5.38, 40.97], [-4.34, 14.17, 40.97], [-3.52, 12.91, 38.65], [2.17, 6.53, 38.6], [2.69, 5.49, 36.15], [-4.42, 14.2, 36.33], [-3.44, 12.25, 34.64], [2.22, 6.59, 33.74], [0.07, 10.56, 54.0], [2.5, 10.44, 54.85], [3.22, 9.2, 52.44], [-0.84, 12.19, 52.22], [-0.14, 10.91, 50.04], [2.45, 10.49, 50.04], [3.27, 9.09, 47.77], [-0.8, 12.11, 47.77], [-0.14, 10.91, 45.5], [2.45, 10.49, 45.5], [3.27, 9.09, 43.24], [-0.8, 12.11, 43.23], [-0.14, 10.91, 40.97], [2.45, 10.49, 40.97], [3.31, 9.08, 38.71], [-0.83, 12.15, 38.83], [0.07, 10.8, 36.8], [2.58, 10.38, 36.32], [3.2, 9.26, 33.75], [-0.74, 12.22, 34.82]], "relaxed_positions_A": [[-2.42, 16.11, 6.59], [-4.84, 16.11, 7.65], [-2.42, 9.2, 9.14], [-2.42, 13.82, 9.14], [-4.84, 6.91, 10.46], [0.0, 11.51, 10.39], [-2.42, 11.51, 11.88], [-7.27, 6.91, 11.86], [-4.84, 9.21, 13.26], [-4.84, 13.81, 13.26], [-2.42, 16.11, 14.66], [-2.42, 11.51, 14.66], [-4.84, 11.51, 16.06], [-4.84, 16.11, 16.06], [-2.42, 9.21, 17.46], [-2.42, 13.81, 17.46], [-4.84, 6.91, 18.85], [0.0, 11.51, 18.85], [-2.42, 11.51, 20.25], [-7.27, 6.91, 20.25], [-4.84, 9.21, 21.65], [-4.84, 13.81, 21.65], [-2.42, 16.11, 23.05], [-2.42, 11.51, 23.05], [-4.84, 11.51, 24.45], [-4.84, 16.11, 24.45], [-2.42, 9.21, 25.85], [-2.42, 13.81, 25.85], [-4.84, 6.93, 27.23], [0.03, 11.51, 27.26], [-2.45, 11.56, 28.5], [-7.23, 6.95, 28.68], [-4.85, 9.22, 30.09], [-4.85, 13.95, 29.92], [-2.46, 11.71, 31.21], [-4.93, 11.76, 32.36], [2.42, 6.9, 6.59], [0.0, 6.9, 7.65], [-7.26, 9.2, 9.14], [2.42, 4.61, 9.14], [-4.84, 16.12, 10.46], [-4.84, 11.51, 10.39], [-7.26, 11.51, 11.88], [2.42, 6.91, 11.86], [-9.69, 9.21, 13.26], [0.0, 4.6, 13.26], [2.42, 6.91, 14.66], [-7.27, 11.51, 14.66], [0.0, 2.3, 16.06], [0.0, 6.91, 16.06], [-7.27, 9.21, 17.46], [-7.27, 13.81, 17.46], [-4.84, 16.11, 18.85], [-4.84, 11.51, 18.85], [-7.27, 11.51, 20.25], [2.42, 6.91, 20.25], [-9.69, 9.21, 21.65], [0.0, 4.6, 21.65], [2.42, 6.91, 23.05], [-7.27, 11.51, 23.05], [0.0, 2.3, 24.45], [0.0, 6.91, 24.45], [-7.27, 9.21, 25.85], [-7.27, 13.81, 25.85], [-4.84, 16.17, 27.25], [-4.87, 11.49, 27.23], [-7.28, 11.48, 28.59], [2.4, 6.93, 28.68], [-9.56, 9.13, 30.16], [-0.09, 4.7, 30.08], [-7.37, 11.89, 31.32], [-0.06, 2.41, 32.7], [-2.42, 6.9, 6.59], [-4.84, 6.9, 7.65], [2.43, 9.2, 9.14], [-2.42, 4.61, 9.14], [0.0, 6.91, 10.46], [0.0, 2.3, 10.39], [-2.42, 2.3, 11.88], [-2.42, 6.91, 11.86], [0.0, 9.21, 13.26], [-4.84, 4.6, 13.26], [-2.42, 6.91, 14.66], [2.42, 11.51, 14.66], [0.0, 11.51, 16.06], [-4.84, 6.91, 16.06], [2.42, 9.21, 17.46], [-2.42, 4.6, 17.46], [0.0, 6.91, 18.85], [0.0, 2.3, 18.85], [-2.42, 2.3, 20.25], [-2.42, 6.91, 20.25], [0.0, 9.21, 21.65], [-4.84, 4.6, 21.65], [-2.42, 6.91, 23.05], [2.42, 11.51, 23.05], [0.0, 11.51, 24.45], [-4.84, 6.91, 24.45], [2.42, 9.21, 25.85], [-2.42, 4.6, 25.85], [-0.02, 6.89, 27.24], [-0.01, 2.32, 27.27], [2.46, 11.32, 28.65], [-2.46, 6.9, 28.7], [-0.07, 9.14, 29.94], [0.01, 13.8, 29.98], [2.42, 11.03, 31.43], [-0.03, 11.37, 32.38], [-2.81, 16.07, 54.03], [-5.22, 6.74, 54.88], [-4.5, 5.5, 52.47], [-8.56, 8.49, 52.24], [-3.02, 16.41, 50.06], [-5.27, 6.79, 50.06], [-4.44, 5.39, 47.8], [-8.52, 8.41, 47.8], [-3.02, 16.41, 45.53], [-5.27, 6.79, 45.53], [-4.44, 5.39, 43.26], [-8.52, 8.41, 43.26], [-3.02, 16.41, 41.0], [-5.27, 6.79, 41.0], [-4.37, 5.37, 38.79], [-8.5, 8.41, 38.66], [-3.23, 16.52, 36.24], [-5.43, 6.88, 36.69], [-4.03, 5.33, 34.98], [-8.57, 8.23, 33.82], [-0.87, 3.17, 54.03], [1.56, 3.05, 54.88], [-7.4, 11.02, 52.47], [-1.77, 4.8, 52.24], [-1.08, 3.52, 50.06], [1.51, 3.11, 50.06], [-7.35, 10.92, 47.8], [-1.74, 4.72, 47.8], [-1.08, 3.52, 45.53], [1.51, 3.11, 45.53], [-7.35, 10.92, 43.26], [-1.74, 4.72, 43.26], [-1.08, 3.52, 41.0], [1.51, 3.11, 41.0], [-7.45, 11.0, 38.61], [-1.69, 4.65, 38.65], [-1.02, 3.48, 36.32], [1.59, 3.08, 36.2], [-7.19, 10.65, 33.99], [-1.56, 4.79, 34.01], [-3.78, 8.7, 54.03], [-1.34, 8.58, 54.88], [-0.62, 7.34, 52.47], [-4.68, 10.33, 52.24], [-3.98, 9.05, 50.06], [-1.4, 8.63, 50.06], [-0.57, 7.23, 47.8], [-4.64, 10.25, 47.8], [-3.98, 9.05, 45.53], [-1.4, 8.63, 45.53], [-0.57, 7.23, 43.26], [-4.64, 10.25, 43.26], [-3.98, 9.05, 41.0], [-1.4, 8.63, 41.0], [-0.49, 7.14, 38.83], [-4.71, 10.41, 38.87], [-4.05, 9.08, 36.77], [-1.4, 8.68, 36.69], [-0.25, 7.06, 34.85], [-4.5, 9.72, 34.31], [-6.68, 14.22, 54.03], [-4.25, 14.1, 54.88], [-3.53, 12.87, 52.47], [2.1, 6.64, 52.24], [2.8, 5.36, 50.06], [-4.3, 14.16, 50.06], [-3.48, 12.76, 47.8], [2.14, 6.57, 47.8], [2.8, 5.36, 45.53], [-4.3, 14.16, 45.53], [-3.48, 12.76, 43.26], [2.14, 6.57, 43.26], [2.8, 5.36, 41.0], [-4.3, 14.16, 41.0], [-3.51, 12.91, 38.63], [2.2, 6.51, 38.64], [2.71, 5.48, 36.16], [-4.39, 14.17, 36.31], [-3.35, 12.29, 34.52], [2.21, 6.62, 33.8], [0.1, 10.54, 54.03], [2.53, 10.42, 54.88], [3.25, 9.18, 52.47], [-0.81, 12.17, 52.24], [-0.11, 10.89, 50.06], [2.48, 10.47, 50.06], [3.31, 9.07, 47.8], [-0.77, 12.09, 47.8], [-0.11, 10.89, 45.53], [2.48, 10.47, 45.53], [3.31, 9.07, 43.26], [-0.77, 12.09, 43.26], [-0.11, 10.89, 41.0], [2.48, 10.47, 41.0], [3.32, 9.06, 38.71], [-0.81, 12.14, 38.87], [0.1, 10.82, 36.83], [2.62, 10.37, 36.33], [3.23, 9.27, 33.71], [-0.66, 12.24, 34.82]], "largest_force_eV_per_A": 0.022}, "run_times": ["structure search with the learned potential PET-MAD and D3 (208 atoms): 230 s on 16 vCPUs (AMD EPYC).", "r²SCAN+rVV10 potentials and edges of a bulk crystal in our DFT code, 2 runs (4 to 6 atoms): 5 to 6 s each on 16 vCPUs (AMD EPYC).", "HSE06 band edges of a bulk crystal in our DFT code, 2 runs (4 to 6 atoms): 8 to 11 s each on 16 vCPUs (AMD EPYC).", "r²SCAN+rVV10 relaxation of a slab in our DFT code, 5 runs (100 to 208 atoms): 89 to 1,997 s each on 16 vCPUs (AMD EPYC, Intel Xeon).", "r²SCAN+rVV10 single point of a slab in our DFT code, 5 runs (100 to 208 atoms): 93 to 884 s each on 16 vCPUs (AMD EPYC, Intel Xeon)."]}